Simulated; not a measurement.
{"formula": "CaMg13", "space_group": "Fm-3c", "property": "orbital make-up of the electronic states", "method": {"name": "r²SCAN, with Löwdin's projections of the states", "program": "our DFT code", "known_error": "In our tests on 61 crystals, our DFT code and VASP agreed within 0.05 eV on a centre and 1 point on a share nine times in ten, but another choice of orbitals often changes a share by 10 to 60% of itself, and typically moves a centre by 0.1 eV, or by 0.3 for an early metal's d and 0.7 for a metal's p."}, "notes": ["Our DFT code projects the states on free atoms' orbitals, made orthogonal by Löwdin's method, and our own script averages over energy, so counts and shares are approximate.", "Densities of states are of both spins, and are converged to about 5%, except beside narrow peaks and in dips. Those at the Fermi level are averaged over about 0.1 eV, so beside a steep edge they take in its tail.", "The empty d shell of Ca is projected on for the shares, and not for the counts.", "The d shell of Ca is wide enough to take in part of the neighbours' states, so its weight at the Fermi level can be too high."], "caution": "Some of these results are doubtful; see the notes after them.", "values": {"states_at_the_fermi_level_per_eV_per_atom": 0.28, "mean_states_per_eV_per_atom_in_ranges_from_the_fermi_level": {"−1.5 to 0 eV": 0.41, "−0.3 to 0 eV": 0.19, "0 to 0.3 eV": 0.45, "0 to 1.5 eV": 0.47}, "shares_at_the_fermi_level_percent": {"Ca 3d": 15, "the rest": 85}, "states_at_the_fermi_level_per_eV_per_atom_of_its_element": {"Ca 3d": 0.6}}, "structure": {"cell": {"a": 14.145}, "sites": [["Ca", "8a", 0.25, 0.25, 0.25], ["Mg", "8b", 0, 0, 0], ["Mg", "96i", 0, 0.1176, 0.1795]], "relaxed_in": "r²SCAN", "starting_structure": "a guess, made by putting other elements into another crystal's structure, and relaxing or resizing it with learned potentials"}, "ground_state": {"method": "r²SCAN", "program": "our DFT code", "energy_above_hull_meV_per_atom": 57, "magnetic_order": "none"}, "notes_on_the_results": {"notes": ["This analysis names no shell of its elements.", "Within 1.5 eV of the Fermi level the density of states, per eV and atom and averaged over about 0.1 eV, is highest (0.60) at +0.90 eV. Within 1.5 eV of the Fermi level it is lowest (0.17) at −0.20 eV.", "The rest of the states lies in shells that aren't named, such as most elements' outer s, or in no orbital, as between the atoms. At the Fermi level it is so large that the named shells are a poor description. Most metals' empty p shells aren't projected on, so their neighbours' counts and shares take in part of that weight."]}, "run_times": {"this_property": ["Our DFT code, r²SCAN single point with density of states (28 atoms, 5×5×5 k-mesh, 8×8×8 k-mesh for the density of states): 41 s on 16 vCPUs (Intel Xeon)."]}}